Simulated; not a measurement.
{"material": "Fm-3m Ir(110) on Fd-3m La₂Hf₂O₇(110)", "family": "metals on semiconductors and insulators", "design": {"substrate": "La2Hf2O7", "film": "Ir", "fit": 1}, "method": "One abrupt interface between two stoichiometric slabs in vacuum, at 0 K, with the film strained to the substrate. Indices are on the axes of each space group's standard setting. Each crystal was relaxed beforehand in r²SCAN+rVV10 in VASP. The learned potential PET-MAD ranked its faces and endings, and with D3 chose the arrangement, and but for magnetic metals and some other magnets set the film's thinning and inner displacements and each slab's far face, which DFT holds as they are. r²SCAN+rVV10 in our DFT code (PAW, 480 eV, dipole correction) relaxed up to 6 Å on each side of the interface, and the same atoms of each slab alone, for up to three pairs of endings. The values are those of the pair with the highest work of separation less the cost of its two cuts, which is the potential's less what the bare slabs gain in DFT. Band edges are those of the unstrained bulk crystals in HSE06, plus any spin–orbit shift from r²SCAN in VASP, lined up by the atoms' potentials in each slab's middle, and followed to the interface along any field there.", "check_against_measurements": {"summary": "The barriers were compared with published measurements on 249 pairs, whatever face was measured and with a pair's two barriers related by its measured gap, and were 0.45 eV off for electrons and 0.53 for holes (root mean square), with the largest misses on wide gaps. Their differences between two substrates under one metal beat predicting none, though for electrons only narrowly without the gaps of over 5 eV, but those between two metals on one substrate didn't: they were 0.44 eV off against 0.38, though 70% of those measured at 0.2 eV or more had the right sign. The works were compared with those of 62 pairs, mostly from liquid drops on ceramics or glass and then raised by 28% (the median by which the solid metals' calculated surface energies exceed their liquids' measured surface tensions), and were 0.76 J/m² too high on average, most of all on nitrides, SiC and diamond, and their differences were worse than predicting none (1.04 against 0.54 J/m²). The dipole is unchecked. Where two metals' barriers were calculated to differ by 0.65 eV or more, the measured difference was typically a third of that, so a ranking of metals is the calculation's, and may not hold in real contacts. The 25 electron barriers that were calculated at 0.6 eV or less, with 1.5 eV or more for holes, were 0.5 eV too low on average. About a fifth of the library was added after this comparison: most of its magnets, ordered alloys and semimetals, every crystal of over 24 atoms, and those with Pr, Nd or a noble gas. Eleven electron barriers with those metals, seven of them Cr's, were then 0.77 eV off, or 0.43 without Cr on BN, which was 2.2 eV too low. Three more were stopped unfinished.", "properties": {"electron barrier": {"bar": "missed, with an error in a change of substrate of 0.63 eV, against a bar of 0.40 and 1.31 for predicting no change", "least_change_taken_as_resolved": "0.65 eV"}, "hole barrier": {"bar": "missed, with an error in a change of substrate of 0.80 eV, against a bar of 0.40 and 1.71 for predicting no change", "least_change_taken_as_resolved": "0.8 eV"}}, "failed": {"a barrier's change between two metals on one substrate": "an error of 0.44 eV, against a bar of 0.40 and 0.38 for predicting no change", "work of separation": "an error in a change of 1.04 J/m², against a bar of 0.45 and 0.54 for predicting no change"}}, "known_limit": "Against measurements of liquid metals on crystals with a gap, this method's works of separation did worse than predicting no change. They are those of ideal, clean faces, and can be many times the measured ones, above all on diamond, SiC and nitrides. Our DFT code often warns that a k-mesh, which is shifted off Γ, lacks the crystal's symmetry. For 107 bulk crystals with that warning, the HSE06 gaps were within 0.1 eV of VASP's. Its effect on the slabs is untested.", "warnings": ["Nothing tests how far the two crystals would react in time, or whether this interface could be grown. Other faces, endings or oxygen contents can give very different values."], "caution": "Some of these results are doubtful; see the notes after them.", "substrate": {"formula": "La2Hf2O7", "space_group": "Fd-3m", "lattice_lengths_A": [10.736, 10.736, 10.736], "face": "(110)", "cells_in_the_ending": 1, "outer_planes_before_relaxing": "O₂, LaHf at 0.3 Å, O₂ at 0.7 Å, La₂Hf₂O₆ at 2.2 Å (the cut goes through a plane of O₄, and leaves it partly filled, with O₂)", "on_the_relaxed_bare_face": "each element's outermost atom lies at a depth of 0.0 Å for O, 0.2 Å for La and 0.3 Å for Hf", "hse06_gap_eV": 5.9, "r2scan_rvv10_gap_without_spin_orbit_coupling_eV": 4.76, "spin_orbit_coupling_included": true, "bare_ionisation_energy_eV": 6.66, "bare_electron_affinity_eV": 0.76}, "film": {"formula": "Ir", "space_group": "Fm-3m", "lattice_lengths_A": [3.833, 3.833, 3.833], "face": "(110)", "cells_in_the_ending": 1, "outer_planes_before_relaxing": "Ir, Ir at 1.4 Å, Ir at 2.7 Å", "note": "The lattice lengths are the unstrained crystal's, and the bare levels the strained film's.", "bare_work_function_eV": 5.14}, "fit": "8 cells of Ir(110) on 1 of La₂Hf₂O₇(110), with [001] along [1-10], in 81.5 Å² and 182 atoms; the film is strained by −1.0% and −1.0% in the plane and +0.8% along its normal", "values": {"electron_barrier_eV": 2.59, "hole_barrier_eV": 3.32, "work_of_separation_J_per_m2": 1.49, "shortest_distance_across_A": 2.01, "interface_dipole_eV": 1.8}, "standard_errors": {}, "definitions": {"electron_barrier_eV": "The substrate's conduction edge less the Fermi level.", "hole_barrier_eV": "The Fermi level less the substrate's valence edge.", "work_of_separation_J_per_m2": "The energy to part the interface into two relaxed slabs, with the film still strained.", "shortest_distance_across_A": "The shortest distance between an atom of the substrate and one of the film.", "interface_dipole_eV": "How far joining raises the film's levels against the substrate's, from where a common vacuum level puts them."}, "search": ["the learned potential PET-MAD, with D3's dispersion, relaxed 32 placings, and has a work of separation of 1.33 J/m² for this one", "La₂Hf₂O₇ ends, before relaxing and in one cell of its face, in O₂, LaHf at 0.3 Å, O₂ at 0.7 Å, La₂Hf₂O₆ at 2.2 Å (the cut goes through a plane of O₄, and leaves it partly filled, with O₂)"], "other_endings": [], "bonding": "shortest distance across 2.01 Å (Ir–O, the film's atom first); contacts within 1.17 times their covalent radii and 0.7 Å of both atoms' shortest: Ir–O 4.9 per nm² at 2.01–2.18 Å, Ir–Hf 1.2 per nm² at 3.22 Å, Ir–La 1.2 per nm² at 3.33 Å", "structure": {"cell_A": [[7.592, 0.0, 0.0], [0.0, 10.736, 0.0], [0.0, 0.0, 46.08]], "symbols": "O O La Hf O O La La Hf Hf O O O O O O O O O O La La Hf Hf O O O O La La Hf Hf O O O O O O O O O O La La Hf Hf O O O O La La Hf Hf O O O O O O O O O O La La Hf Hf O O O O La La Hf Hf O O O O O O O O O O La La Hf Hf O O O O La La Hf Hf O O O O O O O O La Hf O O Ir Ir Ir Ir Ir Ir Ir Ir Ir Ir Ir Ir Ir Ir Ir Ir Ir Ir Ir Ir Ir Ir Ir Ir Ir Ir Ir Ir Ir Ir Ir Ir Ir Ir Ir Ir Ir Ir Ir Ir Ir Ir Ir Ir Ir Ir Ir Ir Ir Ir Ir Ir Ir Ir Ir Ir Ir Ir Ir Ir Ir Ir Ir Ir Ir Ir Ir Ir Ir Ir Ir Ir", "substrate_atoms": 110, "positions_from_the_learned_potential_A": [[5.9, 8.11, 7.11], [1.69, 8.11, 7.11], [3.79, 9.57, 7.32], [7.59, 9.23, 7.45], [1.48, 0.01, 7.67], [6.12, 0.01, 7.67], [1.92, 6.7, 9.08], [5.67, 6.7, 9.08], [1.8, 1.2, 9.27], [5.79, 1.2, 9.27], [3.79, 8.3, 9.14], [0.0, 5.51, 9.22], [0.0, 2.12, 9.2], [3.8, 0.72, 8.95], [0.0, 8.55, 9.27], [3.8, 5.18, 9.19], [1.58, 10.7, 10.77], [2.26, 2.7, 10.64], [5.34, 2.7, 10.63], [6.01, 10.7, 10.78], [7.59, 4.04, 10.94], [3.8, 9.26, 11.18], [7.59, 9.32, 11.16], [3.79, 4.1, 10.96], [6.01, 8.07, 11.45], [5.35, 5.36, 11.46], [2.24, 5.36, 11.46], [1.58, 8.07, 11.45], [5.69, 1.34, 12.98], [1.9, 1.34, 12.98], [5.69, 6.71, 12.98], [1.9, 6.71, 12.98], [7.59, 2.68, 12.98], [3.8, 10.74, 12.98], [3.8, 7.57, 12.98], [0.0, 5.85, 12.98], [3.8, 3.16, 12.98], [0.0, 10.26, 12.98], [5.35, 5.37, 14.54], [6.03, 8.05, 14.54], [1.56, 8.05, 14.54], [2.24, 5.37, 14.54], [3.8, 9.39, 14.88], [0.0, 4.03, 14.88], [3.8, 4.03, 14.88], [0.0, 9.39, 14.88], [2.24, 2.68, 15.22], [1.56, 10.74, 15.22], [6.03, 10.74, 15.22], [5.35, 2.68, 15.22], [1.9, 6.71, 16.78], [5.69, 6.71, 16.78], [1.9, 1.34, 16.78], [5.69, 1.34, 16.78], [3.8, 8.05, 16.78], [0.0, 5.37, 16.78], [0.0, 2.2, 16.78], [3.8, 0.48, 16.78], [0.0, 8.53, 16.78], [3.8, 4.89, 16.78], [1.56, 0.0, 18.34], [2.24, 2.68, 18.34], [5.35, 2.68, 18.34], [6.03, 0.0, 18.34], [0.0, 4.03, 18.68], [3.8, 9.39, 18.68], [0.0, 9.39, 18.68], [3.8, 4.03, 18.68], [6.03, 8.05, 19.02], [5.35, 5.37, 19.02], [2.24, 5.37, 19.02], [1.56, 8.05, 19.02], [5.68, 1.4, 20.52], [1.91, 1.4, 20.52], [5.71, 6.67, 20.56], [1.89, 6.67, 20.56], [7.59, 2.71, 20.61], [3.79, 0.03, 20.54], [3.8, 7.57, 20.58], [0.0, 5.87, 20.53], [3.8, 3.16, 20.61], [0.0, 10.3, 20.56], [5.37, 5.32, 22.08], [6.05, 8.03, 22.13], [1.54, 8.04, 22.13], [2.22, 5.33, 22.09], [3.8, 9.27, 22.36], [7.59, 4.01, 22.65], [3.8, 4.1, 22.6], [0.0, 9.34, 22.4], [2.26, 2.72, 22.98], [1.62, 10.73, 22.74], [5.97, 10.73, 22.74], [5.33, 2.72, 22.98], [1.95, 6.65, 24.41], [5.65, 6.66, 24.4], [1.83, 1.22, 24.25], [5.76, 1.22, 24.25], [3.79, 8.18, 24.31], [0.0, 5.5, 24.31], [7.59, 2.08, 24.33], [3.79, 0.66, 24.5], [7.59, 8.91, 24.36], [3.8, 5.16, 24.34], [1.52, 0.17, 26.05], [6.07, 0.17, 26.05], [3.79, 9.61, 26.19], [7.59, 9.4, 26.3], [5.92, 8.14, 26.24], [1.68, 8.15, 26.24], [1.9, 0.18, 38.97], [3.79, 1.52, 37.75], [1.89, 0.18, 36.35], [3.79, 1.52, 34.97], [1.89, 0.18, 33.64], [3.79, 1.5, 32.28], [1.9, 0.18, 30.83], [3.79, 1.53, 29.47], [1.84, 0.25, 28.2], [5.69, 0.18, 38.97], [7.59, 1.52, 37.75], [5.69, 0.18, 36.35], [7.59, 1.52, 34.97], [5.69, 0.18, 33.64], [7.59, 1.5, 32.29], [5.69, 0.18, 30.83], [7.59, 1.57, 29.54], [5.74, 0.25, 28.2], [1.9, 2.86, 38.97], [3.79, 4.21, 37.75], [1.89, 2.86, 36.35], [3.79, 4.21, 34.97], [1.89, 2.86, 33.64], [3.79, 4.2, 32.29], [1.9, 2.86, 30.92], [3.79, 4.2, 29.53], [1.89, 2.9, 28.3], [5.69, 2.86, 38.97], [7.59, 4.21, 37.75], [5.69, 2.86, 36.35], [7.59, 4.21, 34.97], [5.69, 2.86, 33.64], [7.59, 4.2, 32.3], [5.68, 2.86, 30.92], [7.59, 4.21, 29.52], [5.7, 2.9, 28.3], [1.9, 5.55, 38.97], [3.79, 6.89, 37.75], [1.89, 5.55, 36.35], [3.79, 6.89, 34.97], [1.89, 5.55, 33.64], [3.79, 6.91, 32.28], [1.89, 5.55, 30.93], [3.79, 6.86, 29.53], [1.9, 5.5, 28.29], [5.69, 5.55, 38.97], [7.59, 6.89, 37.75], [5.69, 5.55, 36.35], [7.59, 6.89, 34.97], [5.69, 5.55, 33.64], [7.59, 6.91, 32.29], [5.69, 5.55, 30.93], [7.59, 6.85, 29.55], [5.69, 5.5, 28.3], [1.9, 8.23, 38.97], [3.79, 9.57, 37.75], [1.89, 8.23, 36.35], [3.79, 9.57, 34.97], [1.89, 8.23, 33.64], [3.79, 9.58, 32.28], [1.9, 8.24, 30.87], [3.79, 9.58, 29.45], [1.89, 8.17, 28.26], [5.69, 8.23, 38.97], [7.59, 9.57, 37.75], [5.69, 8.23, 36.35], [7.59, 9.57, 34.97], [5.69, 8.23, 33.64], [7.59, 9.58, 32.27], [5.68, 8.24, 30.87], [7.59, 9.57, 29.5], [5.69, 8.17, 28.27]], "relaxed_positions_A": [[5.9, 8.11, 7.11], [1.69, 8.11, 7.11], [3.79, 9.57, 7.32], [7.59, 9.23, 7.45], [1.48, 0.01, 7.67], [6.12, 0.01, 7.67], [1.92, 6.7, 9.08], [5.67, 6.7, 9.08], [1.8, 1.2, 9.27], [5.79, 1.2, 9.27], [3.79, 8.3, 9.14], [0.0, 5.51, 9.22], [0.0, 2.12, 9.2], [3.8, 0.72, 8.95], [0.0, 8.55, 9.27], [3.8, 5.18, 9.19], [1.58, 10.7, 10.77], [2.26, 2.7, 10.64], [5.34, 2.7, 10.63], [6.01, 10.7, 10.78], [7.59, 4.04, 10.94], [3.8, 9.26, 11.18], [7.59, 9.32, 11.16], [3.79, 4.1, 10.96], [6.01, 8.07, 11.45], [5.35, 5.36, 11.46], [2.24, 5.36, 11.46], [1.58, 8.07, 11.45], [5.69, 1.34, 12.98], [1.9, 1.34, 12.98], [5.69, 6.71, 12.98], [1.9, 6.71, 12.98], [7.59, 2.68, 12.98], [3.8, 10.74, 12.98], [3.8, 7.57, 12.98], [0.0, 5.85, 12.98], [3.8, 3.16, 12.98], [0.0, 10.26, 12.98], [5.35, 5.37, 14.54], [6.03, 8.05, 14.54], [1.56, 8.05, 14.54], [2.24, 5.37, 14.54], [3.8, 9.39, 14.88], [0.0, 4.03, 14.88], [3.8, 4.03, 14.88], [0.0, 9.39, 14.88], [2.24, 2.68, 15.22], [1.56, 10.74, 15.22], [6.03, 10.74, 15.22], [5.35, 2.68, 15.22], [1.9, 6.71, 16.78], [5.69, 6.71, 16.78], [1.9, 1.34, 16.78], [5.69, 1.34, 16.78], [3.8, 8.05, 16.78], [0.0, 5.37, 16.78], [0.0, 2.2, 16.78], [3.8, 0.48, 16.78], [0.0, 8.53, 16.78], [3.8, 4.89, 16.78], [1.56, 0.0, 18.34], [2.24, 2.68, 18.34], [5.35, 2.68, 18.34], [6.03, 0.0, 18.34], [0.0, 4.03, 18.68], [3.8, 9.39, 18.68], [0.0, 9.39, 18.68], [3.8, 4.03, 18.68], [6.03, 8.05, 19.02], [5.35, 5.37, 19.02], [2.24, 5.37, 19.02], [1.56, 8.05, 19.02], [5.68, 1.4, 20.54], [1.91, 1.4, 20.54], [5.71, 6.67, 20.57], [1.88, 6.67, 20.57], [7.59, 2.71, 20.61], [3.8, 0.03, 20.55], [3.8, 7.57, 20.58], [-0.0, 5.87, 20.52], [3.8, 3.17, 20.61], [-0.0, 10.29, 20.57], [5.37, 5.33, 22.09], [6.05, 8.03, 22.13], [1.54, 8.03, 22.13], [2.22, 5.33, 22.09], [3.79, 9.28, 22.37], [7.59, 4.01, 22.65], [3.8, 4.11, 22.6], [-0.0, 9.34, 22.43], [2.26, 2.72, 22.96], [1.62, 10.73, 22.77], [5.97, 10.73, 22.77], [5.33, 2.71, 22.96], [1.95, 6.65, 24.4], [5.65, 6.66, 24.4], [1.83, 1.24, 24.26], [5.76, 1.24, 24.26], [3.79, 8.18, 24.31], [0.0, 5.51, 24.3], [7.59, 2.08, 24.33], [3.79, 0.67, 24.5], [7.59, 8.88, 24.37], [3.8, 5.16, 24.34], [1.52, 0.17, 26.05], [6.07, 0.17, 26.05], [3.79, 9.62, 26.16], [7.59, 9.4, 26.32], [5.9, 8.15, 26.26], [1.69, 8.15, 26.26], [1.9, 0.16, 38.97], [3.8, 1.5, 37.76], [1.9, 0.16, 36.36], [3.79, 1.51, 34.97], [1.9, 0.16, 33.65], [3.79, 1.49, 32.27], [1.9, 0.16, 30.84], [3.79, 1.51, 29.5], [1.84, 0.21, 28.2], [5.7, 0.16, 38.97], [7.59, 1.5, 37.76], [5.69, 0.16, 36.36], [7.59, 1.51, 34.97], [5.69, 0.16, 33.65], [7.59, 1.49, 32.28], [5.69, 0.16, 30.84], [7.59, 1.54, 29.56], [5.75, 0.21, 28.2], [1.9, 2.85, 38.97], [3.8, 4.19, 37.76], [1.9, 2.85, 36.36], [3.79, 4.19, 34.97], [1.9, 2.85, 33.65], [3.79, 4.18, 32.28], [1.9, 2.85, 30.93], [3.79, 4.18, 29.5], [1.89, 2.88, 28.29], [5.7, 2.85, 38.97], [7.59, 4.19, 37.76], [5.69, 2.85, 36.36], [7.59, 4.19, 34.97], [5.69, 2.85, 33.65], [7.59, 4.19, 32.28], [5.69, 2.85, 30.93], [7.59, 4.19, 29.51], [5.7, 2.88, 28.29], [1.9, 5.53, 38.97], [3.8, 6.87, 37.76], [1.9, 5.53, 36.36], [3.79, 6.87, 34.97], [1.9, 5.53, 33.65], [3.79, 6.88, 32.28], [1.9, 5.53, 30.95], [3.79, 6.85, 29.55], [1.9, 5.48, 28.3], [5.7, 5.53, 38.97], [7.59, 6.87, 37.76], [5.69, 5.53, 36.36], [7.59, 6.87, 34.97], [5.69, 5.53, 33.65], [7.59, 6.88, 32.29], [5.69, 5.53, 30.94], [7.59, 6.84, 29.57], [5.69, 5.48, 28.3], [1.9, 8.21, 38.97], [3.8, 9.56, 37.76], [1.9, 8.21, 36.36], [3.79, 9.56, 34.97], [1.9, 8.22, 33.65], [3.79, 9.56, 32.28], [1.9, 8.22, 30.89], [3.79, 9.56, 29.49], [1.88, 8.16, 28.27], [5.7, 8.21, 38.97], [7.59, 9.56, 37.76], [5.69, 8.21, 36.36], [7.59, 9.56, 34.97], [5.69, 8.22, 33.65], [7.59, 9.56, 32.27], [5.69, 8.22, 30.89], [7.59, 9.55, 29.54], [5.71, 8.16, 28.27]], "largest_force_eV_per_A": 0.074}, "notes_on_the_results": {"warnings": ["La₂Hf₂O₇'s bare levels, and so the dipole, are those of its partly filled plane, and may be far from a real surface's. So may the line-up, where the crystals hardly bond."]}, "run_times": ["structure search with the learned potential PET-MAD and D3 (182 atoms): 325 s on 16 vCPUs (Intel Xeon).", "r²SCAN+rVV10 potentials and edges of a bulk crystal in our DFT code (22 atoms): 9 s on 16 vCPUs (AMD EPYC).", "HSE06 band edges of a bulk crystal in our DFT code (22 atoms): 20 s on 60 vCPUs (AMD EPYC).", "r²SCAN+rVV10 relaxation of a slab in our DFT code, 3 runs (72 to 182 atoms): 86 to 473 s each on 16 vCPUs (AMD EPYC).", "r²SCAN+rVV10 single point of a slab in our DFT code (182 atoms): 249 s on 60 vCPUs (AMD EPYC).", "r²SCAN+rVV10 single point of a slab in our DFT code, 2 runs (72 to 110 atoms): 72 to 145 s each on 16 vCPUs (AMD EPYC)."]}